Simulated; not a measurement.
{"reaction": "WCl5 + SiH3 → WCl4 + SiH3Cl", "what": "Abstraction in the gas: SiH3 takes Cl from W.", "about": "One reaction of two uncharged molecules in the gas. The first is a precursor for atomic layer or chemical vapour deposition, a fragment of one or the product of its earlier exchanges, and the other a co-reactant, etchant, by-product or radical that it may meet. Such reactions run where doses overlap, and are only analogues of those on a surface. The reaction was listed by rule, so the same pair may react faster in another way, and its molecules may never have been made. Each is taken as a monomer, though some, such as BH3 and many of Al's, dimerise. Formulas show which atoms are joined, and no multiple bonds.", "method": {"program": "PySCF 2.15.1, in Gaussian basis sets with density fitting. Elements beyond Kr have scalar-relativistic core potentials, and lighter ones no relativity.", "search": "The learned potential OrbMol-v2 searched each molecule's shapes, conformers and spins. It sought the path from random guesses with the bonds half made, and by drawing the free molecules together, and followed each saddle down on both sides. Isomers of one complex are taken to interconvert freely.", "structures": "The lowest few forms of each molecule and the lowest path's saddles were relaxed in ωB97X-D3(BJ), in def2-TZVP with def2-SVP on C and H. So were that path's intermediates, and the reactants' complex and the deepest one where the potential binds them by over 34 kJ/mol, in one whole spin. That functional also gave the harmonic vibrations (by finite differences), the dipoles, the Mayer bond orders and the Hirshfeld charges, whose free atoms are spherical, spin-restricted Hartree–Fock ones.", "energies": "Single points on those structures in def2-TZVPD, with no counterpoise correction. ωB97M-V is the main method, and each molecule has the spin that is lowest in it. Open shells are unrestricted, and so is a singlet saddle, pair's complex or molecule with a partly filled d shell, where ωB97X-D3(BJ) finds that lower. Those states were tested for stability only in that functional, from which the others start. The d⁰ molecules of Cr, Ru and Os were tested too, unless a doubt says otherwise, but are taken as open shells only where all four functionals prefer that by 8 kJ/mol or more, since exact exchange favours it. Other singlet molecules are restricted and untested. r²SCAN has no exact exchange, and usually puts barriers too low. Spin–orbit coupling is left out, but for the levels of free O, OH and halogen atoms, which are from separate first-order PBE0 runs in our DFT code.", "CCSD(T)": "On restricted Hartree–Fock orbitals with a frozen core, in def2-TZVPP, plus MP2's change on going to def2-QZVPP. It isn't extrapolated to a complete basis. Transition metals' outer s and p shells, and the d shells of Ga to Br and In to I, are correlated in these valence bases with no counterpoise correction, which overbinds their saddles and complexes (by up to 26 kJ/mol, or 39%, in a few tests in MP2).", "thermal_terms": "Ideal gases at 1 bar, of rigid rotors with unscaled harmonic vibrations, each in one conformer. The entropy of modes under about 100 cm⁻¹ is damped by Grimme's formula. All the methods share these terms.", "rates": "Transition-state theory from the free reactants over each saddle, with Eckart's tunnelling. That is in series with their meeting, as hard spheres 5 Å across, and with the products' parting, by detailed balance with such a meeting (or for a single product, with its falling apart at kT/h). They're forward rates, in the limit of high pressure, with any complex in a steady state. An error of 10 kJ/mol changes one eightfold at 300 °C. The shared entropies' error can be tenfold too, and isn't in the spread."}, "known_errors": ["Against measurements on small molecules, ωB97M-V missed three of our five marks. Its reaction enthalpies are off by 7 kJ/mol on average (8%) in 27 cases with no transition metal, which passed, and by 20 (24%) in 14 with one, which missed. Its 16 rates of abstraction are off threefold on average, which passed. Its 12 other rates are off twentyfold, and their changes between like cases by 106%, which missed. The worst are its only two of transition metals: Ti(NMe2)4 with NH3 is ten million times too slow, for no known reason, and Fe(CO)4 with H2, which changes spin, 20,000 times too fast. Its 20 activation energies are off by 7 kJ/mol (42%), which missed. In that order CCSD(T), which lacks that Ti case, is off by 6%, 16%, elevenfold, eightfold and 21%. Four more cases have no calculated rate. Nearly all the rates are of silanes and germanes, and none is of Mo, W, Ru, Rh or Ir, nor of an exchange between centres, a silylation, an addition to an oxo or a transfer of O.", "In 47 random cases with a rate, most of them small, a separate search from other random starts gave one over ten times higher in 1 (2%), by 300,000 times, and over ten times lower in 2.", "DFT refines only the potential's lowest saddle for a stage, unless that fails. "], "molecules": {"WCl5": {"spin": "doublet", "reacting_bonds": ["W–Cl 2.30 Å, order 1.10"], "charges_e": ["W +0.51"], "dipole_D": 0.77, "symmetry_number": 6}, "SiH3": {"spin": "doublet", "dipole_D": 0.01, "symmetry_number": 3}, "WCl4": {"spin": "triplet", "other_spins_over_it_kJ_mol": {"singlet, as one determinant that mixes spins (⟨S²⟩ is 1.00 in ωB97M-V), so the pure spin's gap can be twice this": {"ωB97M-V": 31.2, "PW6B95-D3(BJ)": 30.3, "PBE0-D3(BJ)": 33.1, "r²SCAN-D4": 39.4}}, "charges_e": ["W +0.48"], "dipole_D": 0.0, "symmetry_number": 12}, "SiH3Cl": {"spin": "singlet", "reacting_bonds": ["Si–Cl 2.05 Å, order 1.13"], "charges_e": ["Si +0.34"], "dipole_D": 1.34, "symmetry_number": 3}}, "reaction_enthalpy_at_298_K_kJ_mol": {"ωB97M-V": -215.5, "PW6B95-D3(BJ)": -193.9, "PBE0-D3(BJ)": -189.4, "r²SCAN-D4": -172.6, "CCSD(T)": -193.5, "range": "42.9 kJ/mol, 22% of their mean size", "signs": "agree"}, "of_which_zero_point_kJ_mol": 8.6, "reaction_entropy_at_298_K_J_mol_K": 7.3, "ωB97M-V_reaction_free_energy_at_1_bar_kJ_mol": {"100 °C": -217.9, "200 °C": -218.0, "300 °C": -217.9, "400 °C": -217.6}, "paths": [{"whole_spin": "triplet", "tries": 80, "path": "The lowest found. A lower one may exist.", "stages": [{"no_barrier": "On the potential the free reactants can fall together into the products' complex with no barrier. ωB97X-D3(BJ) single points at 18 places on that approach, from +6 to -257 kJ/mol over those molecules in their lowest spins, show none over 4 kJ/mol, though one between two of them wouldn't show, and that functional and basis tend to bind more than ωB97M-V does."}], "lowest_complexes_found": [{"what": "the products' complex", "enthalpy_over_the_free_reactants_at_298_K_kJ_mol": {"ωB97M-V": -243.8, "PW6B95-D3(BJ)": -219.8, "PBE0-D3(BJ)": -214.2, "r²SCAN-D4": -191.8, "range": "52.0 kJ/mol, 24% of their mean size", "signs": "agree"}, "entropy_at_298_K_J_mol_K": -132.5, "parting": ["W–Cl 2.65 Å, order 0.32"], "forming": ["Si–Cl 2.10 Å, order 0.95"], "charge_on_the_first_reactants_atoms_e": -0.18, "spin_on_them": 1.99}]}], "rates": {"no_saddle": "The methods enter only by the reaction's free energy, so their agreement says nothing of the rate's error.", "°C": [100, 200, 300, 400], "log10_rate_constant_cm3_per_molecule_and_s": {"hard spheres": [-9.4, -9.3, -9.3, -9.3]}, "ωB97M-V_log10_chance_per_collision": [0.0, 0.0, 0.0, 0.0], "ωB97M-V_limited_at_300_°C_by": "the reactants' meeting, so this is only a ceiling, and the need to line up can make the real rate far lower"}, "doubts": ["An open 5d shell has strong spin–orbit coupling, which is left out, and can move these energies by tens of kJ/mol."], "run_times": ["search over shapes, conformers and spins, with the learned potential OrbMol-v2, 4 runs (4 to 6 atoms): 12 to 28 s each on 4 vCPUs (AMD EPYC).", "ωB97X-D3(BJ) relaxations and vibrations, and single points in four functionals, in PySCF, 2 runs (5 to 6 atoms): 1,690 to 1,793 s each on 16 vCPUs (AMD EPYC).", "ωB97X-D3(BJ) relaxations and vibrations, and single points in four functionals, in PySCF, 2 runs (4 to 5 atoms): 22 to 37 s each on 4 vCPUs (AMD EPYC).", "search for a reaction's path, with the learned potential OrbMol-v2 (10 atoms): 158 s on 16 vCPUs (AMD EPYC).", "ωB97X-D3(BJ) single points along a path, in PySCF (10 atoms): 2,556 s on 8 vCPUs (AMD EPYC).", "ωB97X-D3(BJ) relaxation of a complex, its vibrations, and single points in four functionals, in PySCF, 2 runs (10 atoms): 2,298 to 4,639 s each on 8 vCPUs (AMD EPYC).", "CCSD(T) in a triple-zeta basis, and MP2 in that and a quadruple-zeta one, in PySCF, 2 runs (5 to 6 atoms): 1,696 to 5,439 s each on 16 vCPUs (AMD EPYC).", "CCSD(T) in a triple-zeta basis, and MP2 in that and a quadruple-zeta one, in PySCF, 2 runs (4 to 5 atoms): 16 to 24 s each on 4 vCPUs (AMD EPYC)."]}